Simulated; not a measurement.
{"material": "P-4m2 InGaAs₂(112) [zincblende (110)] on Pm-3m CsPbBr₃(110)", "family": "junctions of semiconductors and insulators", "design": {"substrate": "CsPbBr3 Pm-3m", "film": "InGaAs2", "fit": 1}, "method": "One abrupt interface between two stoichiometric slabs in vacuum, at 0 K, with the film strained to the substrate. Indices are on the axes of each space group's standard setting. Each crystal was relaxed beforehand in r²SCAN+rVV10 in VASP. The learned potential PET-MAD ranked its faces and endings, and with D3 chose the arrangement, and but for magnetic metals and some other magnets set the film's thinning and inner displacements and each slab's far face, which DFT holds as they are. r²SCAN+rVV10 in our DFT code (PAW, 480 eV, dipole correction) relaxed up to 6 Å on each side of the interface, and the same atoms of each slab alone, for up to three pairs of endings. The values are those of the pair with the highest work of separation less the cost of its two cuts, which is the potential's less what the bare slabs gain in DFT. Band edges are those of the unstrained bulk crystals in HSE06, plus any spin–orbit shift, lined up by the atoms' potentials in each slab's middle, and followed to the interface along any field there. The spin–orbit shifts of CsPbBr₃ are HSE06's own, on that build. They're how far the whole zone's edges move, against the mean potential, when the coupling is turned on. The spin–orbit shifts of InGaAs₂ are from r²SCAN in VASP.", "check_against_measurements": {"summary": "The valence offsets were compared with published measurements on 103 pairs, whatever face was measured, and the conduction offsets on 40, many of them derived from measured gaps. They were 0.91 and 0.93 eV off (root mean square). Half of the valence offsets were within 0.38 eV, but 19 missed by over 1 eV, and the worst by 3.9 eV. Sorted afterwards, those with a face that is said to be made neutral by a partly filled plane, or with a warning of a field, did no better than predicting no change, and those with a gap of over 6 eV were about 1.2 eV off. The work and the dipole are unchecked. About a fifth of the library was added after this comparison: most of its magnets, ordered alloys and semimetals, every crystal of over 24 atoms, and those with Pr, Nd or a noble gas.", "properties": {"valence offset": {"bar": "missed, with a mean error in a change of 0.92 eV, against a bar of 0.35 and 1.76 for predicting no change", "least_change_taken_as_resolved": "0.95 eV"}, "conduction offset": {"bar": "missed, with a mean error in a change of 0.70 eV, against a bar of 0.35 and 1.42 for predicting no change", "least_change_taken_as_resolved": "0.95 eV"}}}, "warnings": ["InGaAs₂ is a small ordered cell, which stands for a crystal whose mixed atoms are usually disordered. Its gap and band edges may differ from a random one's by a few tenths of an eV.", "Nothing tests how far the two crystals would react in time, or whether this interface could be grown. Other faces, endings or oxygen contents can give very different values."], "caution": "Some of these results are doubtful; see the notes after them.", "substrate": {"formula": "CsPbBr3", "space_group": "Pm-3m", "lattice_lengths_A": [5.88, 5.88, 5.88], "face": "(110)", "cells_in_the_ending": 1, "outer_planes_before_relaxing": "Br, CsPbBr at 2.1 Å (the cut goes through a plane of Br₂, and leaves it partly filled, with Br)", "on_the_relaxed_bare_face": "each element's outermost atom lies at a depth of 0.0 Å for Br, 1.2 Å for Pb and 1.8 Å for Cs", "hse06_gap_eV": 0.8, "r2scan_rvv10_gap_without_spin_orbit_coupling_eV": 1.89, "spin_orbit_coupling_included": true, "bare_ionisation_energy_eV": 5.32, "bare_electron_affinity_eV": 4.53}, "film": {"formula": "InGaAs2", "space_group": "P-4m2", "lattice_lengths_A": [4.129, 4.129, 5.929], "face": "(112)", "cells_in_the_ending": 1, "outer_planes_before_relaxing": "InGaAs₂, InGaAs₂ at 2.2 Å", "on_the_relaxed_bare_face": "each element's outermost atom lies at a depth of 0.0 Å for As, 0.7 Å for In and 0.8 Å for Ga", "note": "The lattice lengths are the unstrained crystal's, and the bare levels the strained film's.", "hse06_gap_eV": 0.56, "r2scan_rvv10_gap_without_spin_orbit_coupling_eV": 0.33, "spin_orbit_coupling_included": true, "bare_ionisation_energy_eV": 5.05, "bare_electron_affinity_eV": 4.5}, "fit": "1 cell of InGaAs₂(112) on 1 of CsPbBr₃(110), with [1-10] along [001], in 48.9 Å² and 69 atoms; the film is strained by +0.7% and −0.1% in the plane and −0.2% along its normal", "values": {"valence_offset_eV": 0.5, "conduction_offset_eV": 0.26, "work_of_separation_J_per_m2": 0.44, "shortest_distance_across_A": 2.72, "interface_dipole_eV": 0.23, "alignment": "staggered (type II), with the lower conduction edge in CsPbBr₃ and the higher valence edge in InGaAs₂"}, "standard_errors": {}, "definitions": {"valence_offset_eV": "The film's valence edge less the substrate's.", "conduction_offset_eV": "The film's conduction edge less the substrate's.", "work_of_separation_J_per_m2": "The energy to part the interface into two relaxed slabs, with the film still strained.", "shortest_distance_across_A": "The shortest distance between an atom of the substrate and one of the film.", "interface_dipole_eV": "How far joining raises the film's levels against the substrate's, from where a common vacuum level puts them."}, "search": ["the learned potential PET-MAD, with D3's dispersion, relaxed 32 placings, and has a work of separation of 0.40 J/m² for this one", "CsPbBr₃ ends, before relaxing and in one cell of its face, in Br, CsPbBr at 2.1 Å (the cut goes through a plane of Br₂, and leaves it partly filled, with Br)", "InGaAs₂ ends, before relaxing and in one cell of its face, in InGaAs₂, InGaAs₂ at 2.2 Å", "InGaAs₂'s indices are on its ordered cell's axes, and its (112) is the (110) face of its parent zincblende"], "other_endings": [], "bonding": "shortest distance across 2.72 Å (In–Br, the film's atom first); contacts within 1.17 times their covalent radii and 0.7 Å of both atoms' shortest: In–Br 2.0 per nm² at 2.72 Å, As–Cs 2.0 per nm² at 3.65 Å", "structure": {"cell_A": [[5.88, 0.0, 0.0], [0.0, 8.316, 0.0], [0.0, 0.0, 56.0]], "symbols": "Br Cs Pb Br Br Br Cs Pb Br Br Br Cs Pb Br Br Br Cs Pb Br Br Br Cs Pb Br Br As In Ga As As In Ga As As In Ga As As In Ga As As In Ga As As In Ga As As In Ga As As In Ga As As In Ga As As In Ga As As In Ga As", "substrate_atoms": 25, "positions_from_the_learned_potential_A": [[2.94, 7.05, 6.96], [5.88, 8.3, 8.75], [2.93, 4.54, 8.18], [5.88, 4.3, 8.57], [2.93, 1.88, 10.17], [2.94, 5.79, 10.72], [0.0, 4.16, 12.45], [2.94, 0.0, 12.45], [0.0, 0.0, 12.45], [2.94, 6.24, 14.53], [2.94, 2.08, 14.53], [0.0, 0.0, 16.6], [2.94, 4.16, 16.6], [0.0, 4.16, 16.6], [2.94, 2.08, 18.68], [2.94, 6.24, 18.68], [0.0, 4.16, 20.76], [2.94, 0.0, 20.76], [0.0, 0.0, 20.76], [3.12, 6.02, 22.75], [2.82, 2.09, 22.86], [5.57, 0.28, 24.22], [3.19, 4.42, 25.27], [0.05, 4.01, 24.52], [2.18, 7.16, 26.19], [4.81, 0.65, 49.04], [0.06, 2.89, 48.29], [0.06, 6.97, 48.22], [4.6, 5.05, 48.87], [1.95, 6.93, 46.7], [3.44, 0.78, 46.77], [3.42, 4.93, 46.7], [1.96, 2.94, 46.54], [4.88, 4.88, 44.66], [0.46, 7.06, 44.54], [0.46, 2.87, 44.55], [4.84, 0.89, 44.51], [1.94, 2.83, 42.58], [3.42, 4.99, 42.49], [3.4, 0.82, 42.49], [1.94, 7.14, 42.4], [4.88, 0.78, 40.5], [0.48, 2.94, 40.42], [0.46, 7.09, 40.41], [4.88, 5.09, 40.33], [1.94, 7.05, 38.43], [3.42, 0.89, 38.34], [3.4, 5.05, 38.34], [1.94, 3.05, 38.25], [4.88, 5.0, 36.35], [0.48, 7.16, 36.27], [0.46, 3.0, 36.26], [4.88, 1.0, 36.18], [1.94, 2.96, 34.28], [3.42, 5.11, 34.19], [3.4, 0.95, 34.19], [1.94, 7.27, 34.1], [4.85, 0.89, 32.17], [0.46, 3.04, 32.13], [0.45, 7.23, 32.13], [4.88, 5.22, 32.02], [1.91, 7.16, 30.15], [3.45, 0.96, 29.93], [3.4, 5.2, 30.01], [1.99, 3.16, 29.98], [4.69, 5.06, 27.91], [0.28, 7.25, 28.15], [0.11, 3.1, 28.47], [4.83, 1.16, 27.68]], "relaxed_positions_A": [[2.94, 7.05, 6.96], [5.88, 8.3, 8.75], [2.93, 4.54, 8.18], [5.88, 4.3, 8.57], [2.93, 1.88, 10.17], [2.94, 5.79, 10.72], [0.0, 4.16, 12.45], [2.94, 0.0, 12.45], [0.0, 0.0, 12.45], [2.94, 6.24, 14.53], [2.94, 2.08, 14.53], [0.0, 0.0, 16.6], [2.94, 4.16, 16.6], [0.0, 4.16, 16.6], [2.94, 2.08, 18.68], [2.94, 6.24, 18.68], [0.0, 4.16, 20.76], [2.94, 0.0, 20.76], [0.0, 0.0, 20.76], [3.13, 6.02, 22.77], [2.81, 2.1, 22.9], [5.58, 0.26, 24.22], [3.15, 4.38, 25.22], [0.05, 4.01, 24.55], [2.18, 7.16, 26.21], [4.82, 0.67, 49.04], [0.06, 2.9, 48.3], [0.06, 6.99, 48.23], [4.6, 5.06, 48.87], [1.96, 6.95, 46.7], [3.44, 0.79, 46.77], [3.42, 4.95, 46.7], [1.96, 2.96, 46.54], [4.88, 4.9, 44.66], [0.46, 7.07, 44.54], [0.46, 2.89, 44.55], [4.84, 0.9, 44.52], [1.95, 2.84, 42.58], [3.42, 5.0, 42.49], [3.41, 0.84, 42.49], [1.95, 7.16, 42.4], [4.89, 0.8, 40.5], [0.48, 2.95, 40.42], [0.47, 7.11, 40.42], [4.89, 5.11, 40.33], [1.95, 7.07, 38.43], [3.42, 0.91, 38.34], [3.41, 5.06, 38.34], [1.95, 3.06, 38.25], [4.89, 5.02, 36.35], [0.48, 7.18, 36.27], [0.47, 3.01, 36.26], [4.89, 1.01, 36.18], [1.95, 2.97, 34.28], [3.42, 5.13, 34.19], [3.41, 0.97, 34.19], [1.95, 7.28, 34.1], [4.85, 0.9, 32.16], [0.46, 3.05, 32.13], [0.46, 7.24, 32.14], [4.89, 5.23, 32.02], [1.92, 7.17, 30.15], [3.45, 0.97, 29.92], [3.42, 5.21, 30.01], [2.0, 3.17, 29.99], [4.68, 5.06, 27.9], [0.27, 7.24, 28.14], [0.12, 3.11, 28.48], [4.83, 1.17, 27.68]], "largest_force_eV_per_A": 0.065}, "notes_on_the_results": {"warnings": ["CsPbBr₃'s bare levels, and so the dipole, are those of its partly filled plane, and may be far from a real surface's. So may the line-up, where the crystals hardly bond.", "The joined cell has rearranged, moving an atom of Br in CsPbBr₃ by 1.4 Å, and another search could end elsewhere.", "The comparison with measurements had no search of the whole zone, and took every spin–orbit shift from r²SCAN, so it doesn't test how the edges of CsPbBr₃ are found here."]}, "run_times": ["structure search with the learned potential PET-MAD and D3 (69 atoms): 208 s on 16 vCPUs (AMD EPYC).", "r²SCAN+rVV10 potentials and edges of a bulk crystal in our DFT code, 2 runs (4 to 5 atoms): 4 to 6 s each on 16 vCPUs (AMD EPYC).", "HSE06 band edges of a bulk crystal in our DFT code, 2 runs (4 to 5 atoms): 7 to 9 s each on 16 vCPUs (AMD EPYC).", "r²SCAN+rVV10 relaxation of a slab in our DFT code, 3 runs (25 to 69 atoms): 35 to 91 s each on 16 vCPUs (AMD EPYC, Intel Xeon).", "r²SCAN+rVV10 single point of a slab in our DFT code, 3 runs (25 to 69 atoms): 38 to 192 s each on 16 vCPUs (AMD EPYC, Intel Xeon).", "HSE06 band edges of CsPbBr₃, at listed points and over the zone, in our DFT code (5 atoms): 12 s on 16 vCPUs (Intel Xeon).", "HSE06 band edges of CsPbBr₃ over the zone, without and with spin–orbit coupling, each started from r²SCAN, in our DFT code (5 atoms): 129 s on 16 vCPUs (Intel Xeon).", "HSE06 band edges of InGaAs₂, at listed points and over the zone, in our DFT code (4 atoms): 11 s on 16 vCPUs (Intel Xeon)."]}